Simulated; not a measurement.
{"material": "I4₁/a BaAu₂O₄(112) on F-43m ZnS(110)", "family": "junctions of semiconductors and insulators", "design": {"substrate": "ZnS", "film": "BaAu2O4", "fit": 1}, "method": "One abrupt interface between two stoichiometric slabs in vacuum, at 0 K, with the film strained to the substrate. Indices are on the axes of each space group's standard setting. Each crystal was relaxed beforehand in r²SCAN+rVV10 in VASP. The learned potential PET-MAD ranked its faces and endings, and with D3 chose the arrangement, and but for magnetic metals and some other magnets set the film's thinning and inner displacements and each slab's far face, which DFT holds as they are. r²SCAN+rVV10 in our DFT code (PAW, 480 eV, dipole correction) relaxed up to 6 Å on each side of the interface, and the same atoms of each slab alone, for up to three pairs of endings. The values are those of the pair with the highest work of separation less the cost of its two cuts, which is the potential's less what the bare slabs gain in DFT. That pair's bare film is then compared, by its shape, with a table, made once beforehand, of the substrates that this library's calculations relaxed for the same cut of its face. Here the most like of them lies clearly above the lowest in a cell that tiles this one, of those with no more paired anions. So the film is also started from that lowest slab, strained to fit, and relaxed and run in the same way as the search's. It ends 0.39 J/m² lower, so the work of separation, the film's bare levels and the dipole are that film's. The field that carries the film's band edges to the interface in the joined cell is still fitted with the search's own film. Band edges are those of the unstrained bulk crystals in HSE06, plus any spin–orbit shift, lined up by the atoms' potentials in each slab's middle, and followed to the interface along any field there. The spin–orbit shifts of ZnS and BaAu₂O₄ are from r²SCAN in VASP.", "check_against_measurements": {"summary": "The valence offsets were compared with published measurements on 103 pairs, whatever face was measured, and the conduction offsets on 40, many of them derived from measured gaps. They were 0.91 and 0.93 eV off (root mean square). Half of the valence offsets were within 0.38 eV, but 19 missed by over 1 eV, and the worst by 3.9 eV. Sorted afterwards, those with a face that is said to be made neutral by a partly filled plane, or with a warning of a field, did no better than predicting no change, and those with a gap of over 6 eV were about 1.2 eV off. The work and the dipole are unchecked. About a fifth of the library was added after this comparison: most of its magnets, ordered alloys and semimetals, every crystal of over 24 atoms, and those with Pr, Nd or a noble gas.", "properties": {"valence offset": {"bar": "missed, with a mean error in a change of 0.92 eV, against a bar of 0.35 and 1.76 for predicting no change", "least_change_taken_as_resolved": "0.95 eV"}, "conduction offset": {"bar": "missed, with a mean error in a change of 0.70 eV, against a bar of 0.35 and 1.42 for predicting no change", "least_change_taken_as_resolved": "0.95 eV"}}}, "known_limit": "Our DFT code often warns that a k-mesh, which is shifted off Γ, lacks the crystal's symmetry. For 107 bulk crystals with that warning, the HSE06 gaps were within 0.1 eV of VASP's. Its effect on the slabs is untested.", "warnings": ["Nothing tests how far the two crystals would react in time, or whether this interface could be grown. Other faces, endings or oxygen contents can give very different values."], "caution": "Some of these results are doubtful; see the notes after them.", "substrate": {"formula": "ZnS", "space_group": "F-43m", "lattice_lengths_A": [5.37, 5.37, 5.37], "face": "(110)", "cells_in_the_ending": 1, "outer_planes_before_relaxing": "ZnS, ZnS at 1.9 Å", "on_the_relaxed_bare_face": "each element's outermost atom lies at a depth of 0.0 Å for S and 0.6 Å for Zn", "hse06_gap_eV": 3.4, "r2scan_rvv10_gap_without_spin_orbit_coupling_eV": 2.7, "spin_orbit_coupling_included": true, "bare_ionisation_energy_eV": 6.79, "bare_electron_affinity_eV": 3.39}, "film": {"formula": "BaAu2O4", "space_group": "I4_1/a", "lattice_lengths_A": [6.426, 6.426, 10.284], "face": "(112)", "cells_in_the_ending": 1, "outer_planes_before_relaxing": "AuO, O at 0.6 Å, O at 1.0 Å, Ba₂Au₂O₂ at 1.7 Å (the cut goes through a plane of Au₂O₂, and leaves it partly filled, with AuO)", "on_the_relaxed_bare_face": "each element's outermost atom lies at a depth of 0.0 Å for O, 0.6 Å for Au and 1.8 Å for Ba", "note": "The lattice lengths are the unstrained crystal's, and the bare levels the strained film's.", "hse06_gap_eV": 3.0, "r2scan_rvv10_gap_without_spin_orbit_coupling_eV": 1.83, "spin_orbit_coupling_included": true, "bare_ionisation_energy_eV": 7.05, "bare_electron_affinity_eV": 4.05}, "fit": "1 cell of BaAu₂O₄(112) on 3 of ZnS(110), with [11-1] along [1-1-2], in 61.2 Å² and 144 atoms; the film is strained by +2.4% and −4.1% in the plane and +1.7% along its normal", "values": {"valence_offset_eV": -0.34, "conduction_offset_eV": -0.74, "work_of_separation_J_per_m2": 1.16, "shortest_distance_across_A": 1.9, "interface_dipole_eV": -0.09, "alignment": "staggered (type II), with the lower conduction edge in BaAu₂O₄ and the higher valence edge in ZnS"}, "standard_errors": {}, "definitions": {"valence_offset_eV": "The film's valence edge less the substrate's.", "conduction_offset_eV": "The film's conduction edge less the substrate's.", "work_of_separation_J_per_m2": "The energy to part the interface into two relaxed slabs, with the film still strained.", "shortest_distance_across_A": "The shortest distance between an atom of the substrate and one of the film.", "interface_dipole_eV": "How far joining raises the film's levels against the substrate's, from where a common vacuum level puts them."}, "search": ["the learned potential PET-MAD, with D3's dispersion, relaxed 32 placings, and has a work of separation of 1.64 J/m² for this one, against its own bare slabs", "ZnS ends, before relaxing and in one cell of its face, in ZnS, ZnS at 1.9 Å", "BaAu₂O₄ ends, before relaxing and in one cell of its face, in AuO, O at 0.6 Å, O at 1.0 Å, Ba₂Au₂O₂ at 1.7 Å (the cut goes through a plane of Au₂O₂, and leaves it partly filled, with AuO)"], "other_endings": [], "bonding": "shortest distance across 1.90 Å (O–Zn, the film's atom first); contacts within 1.17 times their covalent radii and 0.7 Å of both atoms' shortest: O–Zn 4.9 per nm² at 1.90–2.01 Å, Au–S 1.6 per nm² at 2.33 Å, Ba–S 3.3 per nm² at 3.14–3.23 Å", "structure": {"cell_A": [[3.798, 5.37, 0.0], [-7.595, 5.37, 0.0], [0.0, 0.0, 53.76]], "symbols": "Zn S Zn S Zn S Zn S Zn S Zn S Zn S Zn S Zn S Zn S Zn S Zn S Zn S Zn S Zn S Zn S Zn S Zn S Zn S Zn S Zn S Zn S Zn S Zn S Zn S Zn S Zn S Zn S Zn S Zn S Au O O O O Ba Ba Au Au O O O O Au Au O O O O Ba Ba Au Au O O O O Au Au O O O O Ba Ba Au Au O O O O Au Au O O O O Ba Ba Au Au O O O O Au Au O O O O Ba Ba Au Au O O O O Au Au O O O O Ba Ba Au Au O O O O Au", "substrate_atoms": 60, "positions_from_the_learned_potential_A": [[-1.9, 8.44, 7.86], [-3.8, 4.12, 7.3], [-3.8, 5.37, 9.24], [-1.9, 6.71, 9.34], [-1.9, 8.07, 11.24], [-3.8, 9.42, 11.19], [-3.8, 5.37, 13.11], [-1.9, 6.71, 13.11], [-1.9, 8.06, 15.01], [-3.8, 4.03, 15.01], [-3.8, 5.37, 16.91], [-1.9, 6.71, 16.91], [-1.9, 8.06, 18.81], [-3.8, 9.4, 18.81], [-3.79, 5.39, 20.75], [-1.86, 6.7, 20.68], [-1.88, 8.2, 22.46], [-3.89, 9.29, 22.38], [-3.76, 5.48, 24.58], [-1.93, 6.99, 24.41], [1.9, 3.07, 7.86], [-3.8, 9.49, 7.3], [-3.8, 10.74, 9.24], [-5.7, 6.71, 9.34], [1.9, 2.7, 11.24], [0.0, 4.05, 11.19], [-3.8, 10.74, 13.11], [-5.7, 6.71, 13.11], [1.9, 2.69, 15.01], [-3.8, 9.4, 15.01], [0.0, 0.0, 16.91], [-5.7, 6.71, 16.91], [-5.7, 8.06, 18.81], [0.0, 4.03, 18.81], [-0.04, 0.05, 20.66], [-5.72, 6.69, 20.68], [-5.76, 7.94, 22.69], [-0.02, 4.04, 22.72], [3.62, 5.15, 24.31], [-5.84, 6.46, 24.43], [-1.9, 3.07, 7.86], [-0.0, 4.12, 7.3], [0.0, 5.37, 9.24], [-1.9, 1.34, 9.34], [-1.9, 2.7, 11.24], [-3.8, 4.05, 11.19], [-0.0, 5.37, 13.11], [1.9, 6.71, 13.11], [-1.9, 2.69, 15.01], [-0.0, 4.03, 15.01], [-0.0, 5.37, 16.91], [1.9, 6.71, 16.91], [-1.9, 2.69, 18.81], [-3.8, 4.03, 18.81], [0.02, 5.32, 20.79], [-1.93, 1.37, 20.71], [-1.87, 2.63, 22.71], [-3.72, 4.07, 22.67], [-0.07, 5.5, 24.6], [1.9, 6.68, 24.55], [0.54, 4.54, 45.89], [-3.61, 4.69, 45.62], [0.5, 2.66, 46.46], [-4.3, 8.35, 45.75], [-4.5, 3.94, 44.86], [-2.26, 6.89, 44.92], [-1.93, 2.77, 44.86], [-5.87, 7.33, 45.04], [-4.08, 10.08, 44.8], [0.39, 6.12, 44.64], [0.14, 1.19, 44.1], [-4.59, 6.61, 43.64], [-1.51, 4.96, 43.08], [-5.06, 4.75, 43.08], [0.49, 4.89, 43.0], [2.48, 4.65, 43.0], [-1.82, 8.26, 42.59], [-2.73, 2.79, 42.15], [0.63, 3.66, 41.43], [-0.55, 1.26, 41.37], [-4.3, 7.97, 41.38], [-0.56, 7.29, 41.38], [-2.47, 4.6, 41.37], [-5.58, 5.56, 41.3], [-2.17, 6.42, 40.57], [0.75, 6.29, 40.22], [-3.64, 10.01, 39.62], [0.26, 4.44, 39.63], [-5.43, 4.45, 39.63], [-3.43, 4.25, 39.64], [-0.22, 2.6, 39.03], [-4.9, 7.84, 38.69], [-1.5, 8.69, 37.97], [-2.73, 6.29, 37.9], [-2.67, 2.27, 37.89], [1.09, 1.6, 37.89], [3.0, 4.28, 37.9], [-0.1, 5.24, 37.82], [-0.51, 0.72, 37.1], [-5.18, 5.96, 36.76], [-1.97, 4.3, 36.16], [-5.66, 4.11, 36.16], [0.03, 4.12, 36.16], [2.03, 3.92, 36.18], [-2.35, 7.64, 35.57], [0.56, 7.51, 35.23], [0.16, 2.99, 34.51], [2.73, 5.96, 34.44], [-4.81, 7.31, 34.43], [-1.04, 6.64, 34.43], [-2.93, 3.95, 34.44], [-6.03, 4.91, 34.36], [-2.64, 5.76, 33.64], [0.28, 5.63, 33.3], [-4.1, 9.34, 32.7], [-0.2, 3.78, 32.7], [-2.1, 9.16, 32.7], [-3.9, 3.59, 32.72], [-0.69, 1.94, 32.11], [-5.36, 7.18, 31.76], [-1.98, 7.98, 31.09], [-3.18, 5.58, 30.92], [0.64, 6.97, 30.91], [0.62, 0.93, 30.99], [2.5, 3.63, 30.99], [-0.62, 4.58, 30.92], [2.81, 5.43, 30.2], [-5.65, 5.26, 29.92], [-2.47, 3.56, 29.14], [-2.4, 8.82, 29.32], [-0.5, 3.37, 29.26], [1.52, 3.31, 29.29], [-2.99, 7.0, 28.64], [-0.18, 6.83, 28.26], [-0.38, 2.13, 27.78], [2.09, 5.38, 27.46], [-5.43, 6.83, 27.49], [-1.72, 5.91, 27.41], [-3.69, 3.24, 27.38], [-2.78, 9.76, 27.63], [-3.35, 5.04, 26.51], [-0.41, 4.87, 26.36], [-4.17, 9.05, 25.58], [-2.27, 8.57, 26.1]], "relaxed_positions_A": [[-1.9, 8.44, 7.86], [-3.8, 4.12, 7.3], [-3.8, 5.37, 9.24], [-1.9, 6.71, 9.34], [-1.9, 8.07, 11.24], [-3.8, 9.42, 11.19], [-3.8, 5.37, 13.11], [-1.9, 6.71, 13.11], [-1.9, 8.06, 15.01], [-3.8, 4.03, 15.01], [-3.8, 5.37, 16.91], [-1.9, 6.71, 16.91], [-1.9, 8.06, 18.81], [-3.8, 9.4, 18.81], [-3.78, 5.38, 20.74], [-1.86, 6.7, 20.68], [-1.87, 8.18, 22.45], [-3.87, 9.31, 22.4], [-3.75, 5.45, 24.61], [-1.93, 6.96, 24.38], [1.9, 3.07, 7.86], [-3.8, 9.49, 7.3], [-3.8, 10.74, 9.24], [-5.7, 6.71, 9.34], [1.9, 2.7, 11.24], [0.0, 4.05, 11.19], [-3.8, 10.74, 13.11], [-5.7, 6.71, 13.11], [1.9, 2.69, 15.01], [-3.8, 9.4, 15.01], [0.0, 0.0, 16.91], [-5.7, 6.71, 16.91], [-5.7, 8.06, 18.81], [0.0, 4.03, 18.81], [-0.04, 0.05, 20.66], [-5.71, 6.7, 20.69], [-5.76, 7.95, 22.69], [-0.02, 4.03, 22.71], [3.63, 5.15, 24.36], [-5.83, 6.49, 24.46], [-1.9, 3.07, 7.86], [-0.0, 4.12, 7.3], [0.0, 5.37, 9.24], [-1.9, 1.34, 9.34], [-1.9, 2.7, 11.24], [-3.8, 4.05, 11.19], [0.0, 5.37, 13.11], [1.9, 6.71, 13.11], [-1.9, 2.69, 15.01], [0.0, 4.03, 15.01], [0.0, 5.37, 16.91], [1.9, 6.71, 16.91], [-1.9, 2.69, 18.81], [-3.8, 4.03, 18.81], [0.02, 5.32, 20.77], [-1.93, 1.37, 20.72], [-1.89, 2.63, 22.71], [-3.73, 4.08, 22.68], [-0.08, 5.46, 24.59], [1.89, 6.67, 24.56], [0.52, 4.53, 45.86], [-3.62, 4.68, 45.6], [0.49, 2.65, 46.44], [-4.31, 8.33, 45.73], [-4.52, 3.92, 44.84], [-2.27, 6.87, 44.9], [-1.94, 2.76, 44.84], [-5.88, 7.31, 45.02], [-4.09, 10.06, 44.78], [0.38, 6.1, 44.62], [0.13, 1.17, 44.08], [-4.6, 6.6, 43.62], [-1.53, 4.94, 43.06], [-5.07, 4.74, 43.06], [0.48, 4.88, 42.98], [2.46, 4.64, 42.98], [-1.84, 8.24, 42.57], [-2.74, 2.77, 42.13], [0.62, 3.65, 41.41], [-0.56, 1.25, 41.35], [-4.31, 7.96, 41.36], [-0.57, 7.27, 41.36], [-2.48, 4.59, 41.34], [-5.6, 5.54, 41.27], [-2.19, 6.4, 40.54], [0.74, 6.28, 40.2], [-3.65, 9.99, 39.6], [0.25, 4.43, 39.61], [-5.44, 4.44, 39.6], [-3.44, 4.24, 39.62], [-0.23, 2.58, 39.01], [-4.91, 7.83, 38.67], [-1.52, 8.67, 37.95], [-2.74, 6.28, 37.88], [-2.69, 2.26, 37.87], [1.08, 1.58, 37.87], [2.99, 4.27, 37.88], [-0.11, 5.23, 37.8], [-0.52, 0.7, 37.08], [-5.19, 5.95, 36.74], [-1.98, 4.29, 36.14], [-5.68, 4.1, 36.14], [0.02, 4.11, 36.14], [2.02, 3.91, 36.16], [-2.37, 7.62, 35.55], [0.55, 7.5, 35.21], [0.15, 2.97, 34.49], [2.72, 5.95, 34.42], [-4.82, 7.3, 34.41], [-1.05, 6.62, 34.41], [-2.94, 3.94, 34.42], [-6.04, 4.9, 34.34], [-2.65, 5.74, 33.62], [0.27, 5.62, 33.28], [-4.11, 9.33, 32.67], [-0.21, 3.77, 32.68], [-2.11, 9.15, 32.68], [-3.91, 3.58, 32.7], [-0.7, 1.92, 32.09], [-5.38, 7.17, 31.74], [-2.0, 7.97, 31.06], [-3.19, 5.57, 30.92], [0.61, 6.96, 30.92], [0.61, 0.92, 30.97], [2.49, 3.62, 30.98], [-0.62, 4.56, 30.88], [2.8, 5.42, 30.2], [-5.65, 5.26, 29.9], [-2.49, 3.56, 29.14], [-2.4, 8.82, 29.3], [-0.53, 3.35, 29.25], [1.49, 3.3, 29.28], [-2.96, 6.98, 28.62], [-0.14, 6.8, 28.25], [-0.39, 2.14, 27.76], [2.1, 5.33, 27.5], [-5.4, 6.79, 27.55], [-1.69, 5.89, 27.43], [-3.7, 3.21, 27.37], [-2.76, 9.75, 27.59], [-3.35, 5.03, 26.54], [-0.4, 4.85, 26.36], [-4.2, 9.05, 25.6], [-2.26, 8.53, 26.07]], "largest_force_eV_per_A": 0.015}, "notes_on_the_results": {"warnings": ["The slab of BaAu₂O₄ carries a field, by which its levels are put 0.22 eV higher at the interface than in its middle. The values are less sure for that.", "Alone, the slab of BaAu₂O₄ has states deep in its gap, as a face that isn't fully reconstructed does. Its bare levels, the dipole and the work may therefore be far from a real surface's, and so may the line-up where the crystals hardly bond.", "The joined cell has next to no gap in r²SCAN, so the offsets depend on how the states there are filled.", "Alone, the slab of BaAu₂O₄ has rearranged, moving an atom of O by 3.3 Å. Its bare levels are that slab's, and the work is measured against it.", "The joined cell is the search's own, and wasn't started again from the lower bare film, so it may not be the lowest. A lower one would have a higher work, and could have another line-up and dipole.", "The comparison with measurements had each search's own bare slabs and joined cell, so it doesn't test a work that is found this way."]}, "run_times": ["structure search with the learned potential PET-MAD and D3 (144 atoms): 272 s on 16 vCPUs (AMD EPYC).", "r²SCAN+rVV10 potentials and edges of a bulk crystal in our DFT code, 2 runs (2 to 14 atoms): 4 to 7 s each on 16 vCPUs (AMD EPYC).", "HSE06 band edges of a bulk crystal in our DFT code, 2 runs (2 to 14 atoms): 9 to 18 s each on 16 vCPUs (Intel Xeon).", "r²SCAN+rVV10 relaxation of a slab in our DFT code, 3 runs (60 to 144 atoms): 72 to 965 s each on 16 vCPUs (AMD EPYC, Intel Xeon).", "r²SCAN+rVV10 single point of a slab in our DFT code, 3 runs (60 to 144 atoms): 32 to 164 s each on 16 vCPUs (AMD EPYC).", "r²SCAN+rVV10 relaxation of the film that starts from the table's slab in our DFT code (84 atoms): 220 s on 16 vCPUs (Intel Xeon).", "r²SCAN+rVV10 single point of the film that starts from the table's slab in our DFT code (84 atoms): 71 s on 16 vCPUs (Intel Xeon).", "HSE06 band edges of ZnS, at listed points and over the zone, in our DFT code (2 atoms): 8 s on 16 vCPUs (AMD EPYC).", "HSE06 band edges of BaAu₂O₄, at listed points and over the zone, in our DFT code (14 atoms): 23 s on 16 vCPUs (Intel Xeon)."]}